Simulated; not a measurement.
{"series": "Adsorption of the hydrides of Si, P, S and Cl on fluorinated anatase TiO₂(001), with 4.7 terminal F per nm²", "what_changes": "the element", "about": "These values are gathered from the members' own records, and the series may have further members that aren't given here. A pair of members is compared in the methods that have both. The methods disagree on it if two put it in opposite orders, each by more than any stated margin, and it's otherwise too close to tell if one is within that margin. Signs are counted likewise. A percentage is null where the mean size is within the margin. Agreement between methods doesn't show that they're right.", "quantities": [{"quantity": "adsorption energy, in eV", "methods_and_checks": ["Plane-wave PAW DFT, with one adsorbate in a periodic slab's cell. A learned potential proposed the poses, r²SCAN+rVV10 relaxed the best, and the other functionals took its lowest structure, which they relaxed again on metals and left as it was elsewhere, so another form may be lower in them. Each value is for the lowest structure found in which the adsorbate stays whole, counted from the clean slab and the free adsorbate, and is negative for binding. A member that reacted in every start, or in effect in its lowest structure, is missing. Reactions weren't searched for and no barrier was calculated, so a member with no remark on a lower product may be only metastable too. Members can also differ in their cell, as each one's coverage shows, and unlike surfaces in their slab's thickness and in how fully they're ended."], "members": [{"member": "SiH4", "note": "0.8 per nm²; no bond to the surface; its class is unchecked against measurements", "r²SCAN+rVV10": -0.24, "rev-vdW-DF2": -0.19, "RPBE-D3": -0.3, "HSE06-D3": -0.32, "ωB97M-V": -0.27}, {"member": "H2S", "note": "0.8 per nm²; S bonded to the surface's Ti at 2.65 Å, hydrogen-bonded; its class is unchecked against measurements", "r²SCAN+rVV10": -0.66, "rev-vdW-DF2": -0.51, "RPBE-D3": -0.4, "HSE06-D3": -0.55, "ωB97M-V": -0.57}, {"member": "HCl", "note": "0.8 per nm²; Cl bonded to the surface's Ti at 2.59 Å, hydrogen-bonded; its class is unchecked against measurements", "r²SCAN+rVV10": -0.47, "rev-vdW-DF2": -0.32, "RPBE-D3": -0.14, "HSE06-D3": -0.29, "ωB97M-V": -0.36}], "agreement": {"margin": 0.05, "all methods": {"on_each_member's_sign": {"agree": 3, "disagree": 0}, "on_each_pair's_order": {"agree": 2, "disagree": 1}}, "rev-vdW-DF2 against r²SCAN+rVV10": {"on_each_member's_sign": {"agree": 3, "disagree": 0}, "on_each_pair's_order": {"agree": 3, "disagree": 0}, "mean_difference": 0.117, "mean_absolute_difference_as_percent_of_the_mean_size": 25.5, "mean_absolute_difference_in_changes_between_members_as_percent_of_their_mean_size": 23.8}, "RPBE-D3 against r²SCAN+rVV10": {"on_each_member's_sign": {"agree": 3, "disagree": 0}, "on_each_pair's_order": {"agree": 2, "disagree": 1}, "mean_difference": 0.177, "mean_absolute_difference_as_percent_of_the_mean_size": 47.4, "mean_absolute_difference_in_changes_between_members_as_percent_of_their_mean_size": 92.9}, "HSE06-D3 against r²SCAN+rVV10": {"on_each_member's_sign": {"agree": 3, "disagree": 0}, "on_each_pair's_order": {"agree": 2, "disagree": 0, "too_close_to_tell": 1}, "mean_difference": 0.07, "mean_absolute_difference_as_percent_of_the_mean_size": 27.0, "mean_absolute_difference_in_changes_between_members_as_percent_of_their_mean_size": 61.9}, "ωB97M-V against r²SCAN+rVV10": {"on_each_member's_sign": {"agree": 3, "disagree": 0}, "on_each_pair's_order": {"agree": 3, "disagree": 0}, "mean_difference": 0.0567, "mean_absolute_difference_as_percent_of_the_mean_size": 16.8, "mean_absolute_difference_in_changes_between_members_as_percent_of_their_mean_size": 33.3}}}]}